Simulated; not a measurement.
{"material": "Fm-3m Co₂MnSi(111) on R-3m CuInO₂(01-12)", "family": "metals on semiconductors and insulators", "design": {"substrate": "CuInO2", "film": "Co2MnSi", "fit": 1}, "method": "Our DFT code. r²SCAN+rVV10 with PAW at 480 eV and a dipole correction, on two stoichiometric slabs that meet at one interface, in vacuum. A metal's slab is about 12 Å thick, and another's about 18 to 22 Å, or less in the densest crystals. The learned potential PET-MAD, with D3, thins the strained film, relaxes each slab's far face, and searches the placings of a few stored endings. It moves a magnetic metal, and some other magnets, only as a whole, and those thin as a usual metal does. For up to three pairs of endings, DFT then relaxes up to 6 Å on each side of the interface, with the rest of the film rigid, and the same atoms of each slab alone. The values are those of the pair with the highest work of separation less the cost of its two cuts, which is the potential's less what the bare slabs gain in DFT. Band edges are the unstrained bulk crystals' in HSE06, plus spin–orbit shifts from r²SCAN in VASP where an element is as heavy as Cu (in a magnet, only with Se, Br, Te or I). They are lined up by the atoms' potentials in each slab's middle, and followed to the interface along any field there. Where a metal's carriers enter r²SCAN's own bands, they are read just behind the relaxed atoms. The crystals were relaxed once beforehand in VASP's r²SCAN+rVV10, and PET-MAD ranked their faces.", "check_against_measurements": {"summary": "The barriers were compared with published measurements on 249 pairs, whatever face was measured and with a pair's two barriers related by its measured gap, and were 0.45 eV off for electrons and 0.53 for holes (root mean square), with the largest misses on wide gaps. Their differences between two substrates under one metal beat predicting none, though for electrons only narrowly without the gaps of over 5 eV, but those between two metals on one substrate didn't: they were 0.44 eV off against 0.38, though 70% of those measured at 0.2 eV or more had the right sign. The works were compared with those of 62 pairs, mostly from liquid drops on ceramics or glass and then raised by 28% (the median by which the solid metals' calculated surface energies exceed their liquids' measured surface tensions), and were 0.76 J/m² too high on average, most of all on nitrides, SiC and diamond, and their differences were worse than predicting none (1.04 against 0.54 J/m²). The dipole is unchecked. Where two metals' barriers were calculated to differ by 0.65 eV or more, the measured difference was typically a third of that, so a ranking of metals is the calculation's, and may not hold in real contacts. The 25 electron barriers that were calculated at 0.6 eV or less, with 1.5 eV or more for holes, were 0.5 eV too low on average. About a fifth of the library was added after this comparison: most of its magnets, ordered alloys and semimetals, every crystal of over 24 atoms, and those with Pr, Nd or a noble gas. Eleven electron barriers with those metals, seven of them Cr's, were then 0.77 eV off, or 0.43 without Cr on BN, which was 2.2 eV too low. Three more were stopped unfinished.", "properties": {"electron barrier": {"bar": "missed, with an error in a change of substrate of 0.63 eV, against a bar of 0.40 and 1.31 for predicting no change", "least_change_taken_as_resolved": "0.65 eV"}, "hole barrier": {"bar": "missed, with an error in a change of substrate of 0.80 eV, against a bar of 0.40 and 1.71 for predicting no change", "least_change_taken_as_resolved": "0.8 eV"}}, "failed": {"a barrier's change between two metals on one substrate": "an error of 0.44 eV, against a bar of 0.40 and 0.38 for predicting no change", "work of separation": "an error in a change of 1.04 J/m², against a bar of 0.45 and 0.54 for predicting no change"}}, "known_limit": "Against measurements of liquid metals on crystals with a gap, this method's works of separation did worse than predicting no change. They are those of ideal, clean faces, and can be many times the measured ones, above all on diamond, SiC and nitrides. Our DFT code often warns that a k-mesh, which is shifted off Γ, lacks the crystal's symmetry. For 107 bulk crystals with that warning, the HSE06 gaps were within 0.1 eV of VASP's. Its effect on the slabs is untested.", "no_result": "The electrons did not reach self-consistency.", "run_times": ["structure search with the learned potential PET-MAD and D3 (120 atoms): 226 s on 16 vCPUs (AMD EPYC).", "r²SCAN+rVV10 potentials and edges of a bulk crystal in our DFT code (4 atoms): 5 s on 16 vCPUs (AMD EPYC).", "HSE06 band edges of a bulk crystal in our DFT code (4 atoms): 9 s on 16 vCPUs (AMD EPYC).", "r²SCAN+rVV10 relaxation of a slab in our DFT code, 7 runs (48 to 120 atoms): 76 to 4,189 s each on 16 vCPUs (AMD EPYC).", "r²SCAN+rVV10 relaxation of a slab in our DFT code, with no result: 21,078 s on 16 vCPUs (AMD EPYC).", "r²SCAN+rVV10 single point of a slab in our DFT code, 4 runs (48 to 72 atoms): 89 to 251 s each on 16 vCPUs (AMD EPYC, Intel Xeon).", "r²SCAN+rVV10 relaxation of a slab in our DFT code, with no result as it passed its time limit: 36,004 s on 16 vCPUs (Intel Xeon)."]}